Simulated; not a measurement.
{"material": "amorphous Si₈₁Ta₁₄Ti₅ oxide", "family": "silicate, aluminate and oxynitride glasses", "design": {"Al": 0, "Mg": 0, "Sr": 0, "La": 0, "Y": 0, "Sc": 0, "Ta": 14, "Ti": 5, "nitrogen": 0}, "nominal_atomic_percent": {"Si": 26.38, "Ta": 4.56, "Ti": 1.63, "O": 67.43}, "method": "One small cell of this glass, which a learned potential quenched from the melt. r²SCAN in the DFT code relaxed the atoms without spin, in a cell whose volume the potential had set, and HSE06 was run on the result. A gap lies between a cell's highest filled and lowest empty levels at Γ, so tail and defect states count. The formation energy is from the elements' crystals and O₂ and N₂ molecules, with no correction. The quench is many orders of magnitude faster than any real melt's, and the glass has no hydrogen or pores, so a deposited film may be denser or lighter. This composition may crystallise or unmix when it is really melted.", "check_against_measurements": "None of these values has been checked against measurements.", "atoms_in_the_cell": {"O": 54, "Si": 21, "Ta": 4, "Ti": 1}, "shows_crystalline_order": false, "formation_energy_ev_per_atom": -2.923, "r2scan_gap_ev": 4.409, "hse06_gap_ev": 5.581, "relaxation": {"converged": true, "steps": 8, "energy_change_ev": -0.14, "largest_force_left_ev_per_angstrom": 0.046}, "structure_from_the_learned_potential": {"cubic_cell_side_angstrom": 10.762, "positions_angstrom": {"O": [[3.418, 6.472, 8.68], [2.21, 8.275, 4.773], [1.694, 5.8, 2.036], [10.066, 7.027, 2.669], [8.491, 0.784, 9.53], [0.067, 1.956, 2.863], [2.168, 0.889, 3.939], [6.403, 7.67, 7.743], [0.256, 9.493, 6.539], [6.957, 0.455, 4.32], [6.022, 0.531, 6.775], [1.562, 9.984, 9.99], [0.711, 3.487, 0.822], [8.276, 6.656, 9.192], [9.221, 3.952, 2.423], [2.509, 4.717, 7.062], [7.424, 9.26, 6.021], [1.256, 4.78, 9.308], [3.566, 5.828, 4.877], [9.76, 9.785, 0.203], [7.487, 9.103, 9.734], [8.803, 3.575, 9.304], [7.591, 5.877, 2.978], [5.162, 1.345, 2.478], [6.525, 3.518, 2.443], [1.014, 10.473, 1.793], [0.176, 2.223, 9.38], [4.716, 1.89, 8.542], [10.276, 5.835, 0.364], [1.016, 5.821, 5.208], [7.373, 6.825, 5.316], [8.906, 0.537, 6.163], [0.898, 8.028, 0.834], [0.766, 1.318, 6.076], [3.499, 1.298, 6.204], [3.646, 5.857, 0.284], [7.254, 10.601, 1.086], [9.798, 7.639, 5.168], [9.316, 2.08, 0.699], [3.847, 0.422, 10.559], [7.589, 8.863, 3.112], [3.704, 8.545, 10.237], [5.077, 8.042, 5.59], [4.113, 6.706, 2.574], [5.77, 7.028, 10.085], [10.55, 10.512, 4.189], [2.255, 3.336, 4.964], [3.719, 10.278, 8.145], [7.591, 4.958, 0.563], [2.702, 2.728, 9.996], [5.119, 2.703, 0.273], [3.906, 3.997, 2.185], [4.836, 9.255, 3.222], [1.073, 6.921, 7.644]], "Si": [[0.372, 6.642, 1.506], [6.586, 7.906, 6.182], [10.461, 0.08, 5.805], [1.219, 3.313, 10.037], [0.779, 0.536, 3.157], [7.718, 4.539, 2.119], [8.243, 10.275, 10.566], [4.505, 0.773, 7.378], [3.182, 9.975, 9.69], [4.107, 1.951, 10.043], [9.353, 2.137, 9.829], [0.589, 9.575, 0.49], [5.129, 2.89, 1.897], [2.185, 1.747, 5.341], [6.993, 7.652, 9.226], [10.242, 2.906, 1.73], [4.151, 6.993, 10.029], [7.336, 0.085, 5.869], [2.049, 5.726, 8.228], [2.346, 4.9, 5.451], [3.306, 5.497, 1.815]], "Ta": [[6.216, 10.467, 2.749], [8.466, 7.371, 3.747], [3.907, 7.67, 4.188], [0.719, 7.675, 5.902]], "Ti": [[8.88, 5.247, 10.126]]}}, "structure_relaxed_by_dft": {"cubic_cell_side_angstrom": 10.762, "positions_angstrom": {"O": [[3.343, 6.516, 8.696], [2.182, 8.22, 4.748], [1.692, 5.789, 2.031], [10.102, 7.079, 2.699], [8.508, 0.759, 9.526], [0.084, 1.996, 2.882], [2.164, 0.886, 3.939], [6.395, 7.619, 7.712], [0.264, 9.486, 6.472], [6.97, 0.442, 4.341], [6.021, 0.518, 6.791], [1.58, 10.0, 10.007], [0.686, 3.493, 0.818], [8.264, 6.619, 9.164], [9.223, 3.977, 2.421], [2.492, 4.71, 7.084], [7.441, 9.248, 6.032], [1.222, 4.757, 9.309], [3.564, 5.846, 4.936], [9.772, 9.752, 0.201], [7.498, 9.074, 9.705], [8.892, 3.553, 9.294], [7.594, 5.96, 2.835], [5.206, 1.368, 2.467], [6.521, 3.575, 2.437], [0.99, 10.496, 1.792], [0.214, 2.147, 9.418], [4.696, 1.916, 8.532], [10.252, 5.882, 0.387], [1.046, 5.817, 5.206], [7.257, 6.831, 5.213], [8.902, 0.542, 6.19], [0.943, 8.031, 0.847], [0.766, 1.327, 6.074], [3.496, 1.289, 6.211], [3.65, 5.87, 0.289], [7.273, 10.554, 1.079], [9.73, 7.533, 5.243], [9.309, 2.06, 0.714], [3.862, 0.447, 10.565], [7.629, 8.879, 3.141], [3.731, 8.566, 10.257], [5.028, 8.122, 5.633], [4.098, 6.716, 2.602], [5.757, 7.015, 10.054], [10.519, 10.554, 4.178], [2.285, 3.332, 4.973], [3.73, 10.283, 8.164], [7.619, 4.895, 0.493], [2.715, 2.757, 10.033], [5.138, 2.73, 0.27], [3.904, 4.013, 2.19], [4.891, 9.281, 3.2], [1.005, 6.881, 7.637]], "Si": [[0.372, 6.659, 1.52], [6.557, 7.91, 6.16], [10.456, 0.098, 5.798], [1.213, 3.289, 10.048], [0.768, 0.558, 3.156], [7.738, 4.562, 2.069], [8.259, 10.239, 10.554], [4.503, 0.778, 7.386], [3.198, 9.99, 9.71], [4.119, 1.971, 10.044], [9.379, 2.106, 9.842], [0.604, 9.577, 0.497], [5.143, 2.918, 1.888], [2.191, 1.737, 5.342], [6.994, 7.619, 9.197], [10.232, 2.909, 1.734], [4.137, 7.011, 10.021], [7.34, 0.076, 5.894], [2.01, 5.715, 8.242], [2.347, 4.883, 5.481], [3.308, 5.517, 1.817]], "Ta": [[6.238, 10.474, 2.758], [8.456, 7.365, 3.739], [3.884, 7.634, 4.24], [0.666, 7.63, 5.902]], "Ti": [[8.916, 5.235, 10.093]]}}, "run_times": ["a learned potential's quench at 7 K/ps in LAMMPS, 4 melts to a run, 4 runs (399 atoms): 3,416 to 6,065 s each on 4 vCPUs (AMD EPYC).", "a learned potential's quench of 6 small cells in LAMMPS (80 atoms): 312 s on 4 vCPUs (AMD EPYC).", "r²SCAN relaxation, 6 runs (79 to 80 atoms): 34 to 112 s each on 16 vCPUs (AMD EPYC, Intel Xeon).", "r²SCAN single point, 6 runs (79 to 80 atoms): 6 to 11 s each on 16 vCPUs (AMD EPYC, Intel Xeon).", "HSE06 single point, 6 runs (79 to 80 atoms): 16 to 21 s each on 16 vCPUs (AMD EPYC, Intel Xeon)."]}